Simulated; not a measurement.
{"formula": "CaB2S4", "space_group": "R-3", "property": "band gap", "method": {"name": "HSE06, without phonons or spin–orbit coupling, but for the values that name the coupling", "program": "dft", "known_error": "In our tests on 150 semiconductors to which it gave 1 to 4 eV, HSE06 missed the measured gap by 0.3 eV on average, and was up to about 1 eV too narrow in ionic ones."}, "notes": ["Coordinates of k are in the reciprocal axes of the conventional cell."], "values": {"band_gap_eV": 3.82, "gap_type": "direct", "valence_top_at": "zone-boundary point k = (0, 0.5, 1)", "conduction_bottom_at": "zone-boundary point k = (0, 0.5, 1)", "least_direct_gap_eV": 3.82, "band_gap_with_spin_orbit_eV": 3.82}, "structure": {"cell": {"a": 8.559, "c": 20.776}, "sites": [["Ca", "3a", 0, 0, 0], ["Ca", "6c", 0, 0, 0.1886], ["B", "18f", 0.0382, 0.2197, 0.583], ["S", "18f", 0.0406, 0.2353, 0.4128], ["S", "18f", 0.0456, 0.2743, 0.9079]], "relaxed_in": "r²SCAN", "starting_structure": "a guess, made by putting other elements into another crystal's structure, and relaxing or resizing it with learned potentials"}, "ground_state": {"method": "r²SCAN", "program": "dft", "energy_above_hull_meV_per_atom": 41, "band_gap_eV": 3.19, "magnetic_order": "none"}, "notes_on_the_results": {"notes": ["Spin–orbit coupling doesn't change the gap in r²SCAN on this structure, and so is taken not to change HSE06's.", "The remaining notes are on the crystal's structure and ground state.", "Another structure of this formula, one built by analogy with a form of CaGa₂S₄, in space group Cccm, lies 41 meV per atom below the crystal."]}, "run_times": {"this_property": ["HSE06 single point with band energies (21 atoms, 16 k-points, bands at 2 k-points): 21 s on 16 vCPUs (AMD EPYC).", "r²SCAN+SOC single point with band energies (21 atoms, 3×3×3 k-mesh, with a search for the band edges over many further k-points): 12 s on 16 vCPUs (AMD EPYC).", "Together these used 8.8 vCPU-minutes.", "Of these, the runs added for a study of the band edges with spin–orbit coupling (methods run: r²SCAN+SOC) used 3.2 vCPU-minutes.", "A calculation may also rest on runs that weren't added for it."]}}